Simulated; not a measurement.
{"material": "P4₂/mnm SnO₂(100) on P4/nmm LaOF(100)", "family": "junctions of semiconductors and insulators", "design": {"substrate": "LaOF", "film": "SnO2", "fit": 1}, "method": "One abrupt interface between two stoichiometric slabs in vacuum, at 0 K, with the film strained to the substrate. Indices are on the axes of each space group's standard setting. Each crystal was relaxed beforehand in r²SCAN+rVV10 in VASP. The learned potential PET-MAD ranked its faces and endings, and with D3 chose the arrangement, and but for magnetic metals and some other magnets set the film's thinning and inner displacements and each slab's far face, which DFT holds as they are. r²SCAN+rVV10 in our DFT code (PAW, 480 eV, dipole correction) relaxed up to 6 Å on each side of the interface, and the same atoms of each slab alone, for up to three pairs of endings. The values are those of the pair with the highest work of separation less the cost of its two cuts, which is the potential's less what the bare slabs gain in DFT. Band edges are those of the unstrained bulk crystals in HSE06, plus any spin–orbit shift from r²SCAN in VASP, lined up by the atoms' potentials in each slab's middle, and followed to the interface along any field there.", "check_against_measurements": {"summary": "The valence offsets were compared with published measurements on 103 pairs, whatever face was measured, and the conduction offsets on 40, many of them derived from measured gaps. They were 0.91 and 0.93 eV off (root mean square). Half of the valence offsets were within 0.38 eV, but 19 missed by over 1 eV, and the worst by 3.9 eV. Sorted afterwards, those with a face that is said to be made neutral by a partly filled plane, or with a warning of a field, did no better than predicting no change, and those with a gap of over 6 eV were about 1.2 eV off. The work and the dipole are unchecked. About a fifth of the library was added after this comparison: most of its magnets, ordered alloys and semimetals, every crystal of over 24 atoms, and those with Pr, Nd or a noble gas.", "properties": {"valence offset": {"bar": "missed, with a mean error in a change of 0.92 eV, against a bar of 0.35 and 1.76 for predicting no change", "least_change_taken_as_resolved": "0.95 eV"}, "conduction offset": {"bar": "missed, with a mean error in a change of 0.70 eV, against a bar of 0.35 and 1.42 for predicting no change", "least_change_taken_as_resolved": "0.95 eV"}}}, "warnings": ["Nothing tests how far the two crystals would react in time, or whether this interface could be grown. Other faces, endings or oxygen contents can give very different values."], "substrate": {"formula": "LaOF", "space_group": "P4/nmm", "lattice_lengths_A": [4.059, 4.059, 5.797], "face": "(100)", "cells_in_the_ending": 1, "outer_planes_before_relaxing": "LaOF, LaOF at 2.0 Å", "on_the_relaxed_bare_face": "each element's outermost atom lies at a depth of 0.0 Å for O, 0.1 Å for F and 0.1 Å for La", "hse06_gap_eV": 6.39, "r2scan_rvv10_gap_without_spin_orbit_coupling_eV": 5.02, "spin_orbit_coupling_included": true, "bare_ionisation_energy_eV": 5.82, "bare_electron_affinity_eV": -0.57}, "film": {"formula": "SnO2", "space_group": "P4_2/mnm", "lattice_lengths_A": [4.752, 4.752, 3.205], "face": "(100)", "cells_in_the_ending": 1, "outer_planes_before_relaxing": "O, Sn at 0.9 Å, O at 1.8 Å, O at 2.4 Å", "on_the_relaxed_bare_face": "each element's outermost atom lies at a depth of 0.0 Å for O and 1.0 Å for Sn", "note": "The lattice lengths are the unstrained crystal's, and the bare levels the strained film's.", "hse06_gap_eV": 2.85, "r2scan_rvv10_gap_without_spin_orbit_coupling_eV": 1.75, "spin_orbit_coupling_included": true, "bare_ionisation_energy_eV": 9.1, "bare_electron_affinity_eV": 6.25}, "fit": "3 cells of SnO₂(100) on 2 of LaOF(100), with [01-1] along [001], in 47.1 Å² and 126 atoms; the film is strained by +3.8% and −0.8% in the plane and −1.5% along its normal", "values": {"valence_offset_eV": -0.67, "conduction_offset_eV": -4.21, "work_of_separation_J_per_m2": 1.0, "shortest_distance_across_A": 2.0, "interface_dipole_eV": 2.61, "alignment": "staggered (type II), with the lower conduction edge in SnO₂ and the higher valence edge in LaOF"}, "standard_errors": {}, "definitions": {"valence_offset_eV": "The film's valence edge less the substrate's.", "conduction_offset_eV": "The film's conduction edge less the substrate's.", "work_of_separation_J_per_m2": "The energy to part the interface into two relaxed slabs, with the film still strained.", "shortest_distance_across_A": "The shortest distance between an atom of the substrate and one of the film.", "interface_dipole_eV": "How far joining raises the film's levels against the substrate's, from where a common vacuum level puts them."}, "search": ["the learned potential PET-MAD, with D3's dispersion, relaxed 32 placings, and has a work of separation of 1.06 J/m² for this one", "LaOF ends, before relaxing and in one cell of its face, in LaOF, LaOF at 2.0 Å", "SnO₂ ends, before relaxing and in one cell of its face, in O, Sn at 0.9 Å, O at 1.8 Å, O at 2.4 Å"], "other_endings": [], "bonding": "shortest distance across 2.00 Å (Sn–O, the film's atom first); contacts within 1.17 times their covalent radii and 0.7 Å of both atoms' shortest: Sn–O 2.1 per nm² at 2.00 Å, O–La 4.3 per nm² at 2.49–2.51 Å", "structure": {"cell_A": [[0.0, 5.797, 0.0], [-8.117, 0.0, 0.0], [0.0, 0.0, 50.4]], "symbols": "La O F La O F La O F La O F La O F La O F La O F La O F La O F La O F La O F La O F La O F La O F La O F La O F La O F La O F O Sn O O Sn O O Sn O O Sn O O Sn O O Sn O O Sn O O Sn O O Sn O O Sn O O Sn O O Sn O O Sn O O Sn O O Sn O O Sn O O Sn O O Sn O O Sn O O Sn O O Sn O O Sn O O Sn O O Sn O", "substrate_atoms": 54, "positions_from_the_learned_potential_A": [[-2.03, 1.3, 6.92], [-4.05, 0.12, 6.83], [-4.05, 2.89, 6.9], [-4.06, 4.57, 8.76], [-2.03, 0.05, 8.83], [-2.03, 2.91, 8.85], [-2.03, 1.25, 10.91], [-4.06, 5.79, 10.87], [-4.06, 2.9, 10.88], [-4.06, 4.54, 12.92], [-2.03, 0.0, 12.92], [-2.03, 2.9, 12.92], [-2.03, 1.25, 14.95], [-4.06, 0.0, 14.95], [-4.06, 2.9, 14.95], [-4.06, 4.54, 16.98], [-2.03, 0.0, 16.98], [-2.03, 2.9, 16.98], [-2.03, 1.25, 19.03], [-4.05, 5.8, 19.05], [-4.08, 2.86, 18.88], [-4.06, 4.61, 21.17], [-1.85, 0.02, 21.14], [-2.13, 2.96, 20.84], [-2.06, 1.31, 23.04], [-4.1, 0.3, 22.8], [-3.86, 3.03, 22.97], [-6.09, 1.3, 6.92], [-8.11, 0.12, 6.83], [-8.11, 2.89, 6.9], [-0.0, 4.57, 8.76], [-6.09, 0.05, 8.83], [-6.09, 2.91, 8.85], [-6.09, 1.25, 10.91], [-0.0, 5.79, 10.87], [-8.12, 2.9, 10.88], [0.0, 4.54, 12.92], [-6.09, 0.0, 12.92], [-6.09, 2.9, 12.92], [-6.09, 1.25, 14.95], [0.0, 0.0, 14.95], [0.0, 2.9, 14.95], [0.0, 4.54, 16.98], [-6.09, 0.0, 16.98], [-6.09, 2.9, 16.98], [-6.08, 1.24, 19.06], [-0.01, 5.76, 18.96], [-8.08, 2.88, 19.0], [-8.08, 4.48, 20.97], [-6.27, 0.05, 21.11], [-5.95, 2.95, 20.99], [-6.04, 1.46, 23.18], [-7.96, 0.39, 24.08], [-0.03, 2.55, 22.39], [-7.5, 0.94, 43.57], [-0.4, 2.39, 42.57], [-6.54, 2.31, 41.7], [-1.17, 1.28, 41.07], [-0.36, 5.34, 40.19], [-7.65, 3.63, 39.29], [-7.65, 0.74, 38.75], [-0.37, 2.44, 37.85], [-6.61, 2.22, 36.94], [-1.2, 1.25, 36.42], [-0.37, 5.34, 35.51], [-7.65, 3.63, 34.61], [-7.65, 0.73, 34.08], [-0.37, 2.44, 33.17], [-6.61, 2.22, 32.27], [-1.2, 1.25, 31.75], [-0.37, 5.34, 30.84], [-7.66, 3.66, 29.89], [-7.7, 0.74, 29.39], [-0.36, 2.48, 28.45], [-6.57, 2.22, 27.69], [-1.13, 1.36, 26.94], [-0.32, 5.32, 25.83], [-7.35, 3.62, 25.08], [-2.09, 2.87, 43.57], [-3.11, 4.32, 42.57], [-1.13, 4.24, 41.7], [-3.88, 3.21, 41.07], [-3.07, 1.48, 40.19], [-2.24, 5.56, 39.29], [-2.24, 2.67, 38.75], [-3.07, 4.38, 37.85], [-1.2, 4.15, 36.94], [-3.91, 3.19, 36.42], [-3.07, 1.48, 35.51], [-2.24, 5.57, 34.61], [-2.24, 2.67, 34.08], [-3.07, 4.38, 33.17], [-1.2, 4.15, 32.27], [-3.91, 3.19, 31.75], [-3.07, 1.48, 30.84], [-2.23, 5.58, 29.93], [-2.24, 2.67, 29.34], [-3.01, 4.41, 28.5], [-1.15, 4.22, 27.45], [-3.81, 3.32, 26.98], [-3.12, 1.44, 26.33], [-2.31, 0.05, 25.12], [-4.79, 4.81, 43.57], [-5.81, 0.45, 42.57], [-3.84, 0.38, 41.7], [-6.59, 5.14, 41.07], [-5.77, 3.41, 40.19], [-4.95, 1.7, 39.29], [-4.95, 4.6, 38.75], [-5.78, 0.51, 37.85], [-3.91, 0.29, 36.94], [-6.61, 5.12, 36.42], [-5.78, 3.41, 35.51], [-4.95, 1.7, 34.61], [-4.95, 4.6, 34.08], [-5.78, 0.51, 33.17], [-3.91, 0.29, 32.27], [-6.61, 5.12, 31.75], [-5.78, 3.41, 30.84], [-4.95, 1.68, 29.95], [-4.95, 4.54, 29.36], [-5.83, 0.46, 28.56], [-3.92, 0.31, 27.72], [-6.53, 5.22, 26.95], [-5.79, 3.39, 26.28], [-4.85, 1.84, 25.28]], "relaxed_positions_A": [[-2.03, 1.3, 6.92], [-4.05, 0.12, 6.83], [-4.05, 2.89, 6.9], [-4.06, 4.57, 8.76], [-2.03, 0.05, 8.83], [-2.03, 2.91, 8.85], [-2.03, 1.25, 10.91], [-4.06, 5.79, 10.87], [-4.06, 2.9, 10.88], [-4.06, 4.54, 12.92], [-2.03, 0.0, 12.92], [-2.03, 2.9, 12.92], [-2.03, 1.25, 14.95], [-4.06, 0.0, 14.95], [-4.06, 2.9, 14.95], [-4.06, 4.54, 16.98], [-2.03, 0.0, 16.98], [-2.03, 2.9, 16.98], [-2.04, 1.26, 19.0], [-4.05, 5.81, 19.06], [-4.08, 2.88, 18.92], [-4.06, 4.6, 21.14], [-1.86, 0.02, 21.15], [-2.13, 2.94, 20.87], [-2.06, 1.32, 23.01], [-4.09, 0.27, 22.85], [-3.88, 3.0, 22.99], [-6.09, 1.3, 6.92], [-8.11, 0.12, 6.83], [-8.11, 2.89, 6.9], [-0.0, 4.57, 8.76], [-6.09, 0.05, 8.83], [-6.09, 2.91, 8.85], [-6.09, 1.25, 10.91], [-0.0, 5.79, 10.87], [-8.12, 2.9, 10.88], [0.0, 4.54, 12.92], [-6.09, 0.0, 12.92], [-6.09, 2.9, 12.92], [-6.09, 1.25, 14.95], [0.0, 0.0, 14.95], [0.0, 2.9, 14.95], [0.0, 4.54, 16.98], [-6.09, 0.0, 16.98], [-6.09, 2.9, 16.98], [-6.07, 1.25, 19.03], [-0.0, 5.78, 18.98], [-8.09, 2.89, 19.01], [-8.09, 4.47, 20.94], [-6.25, 0.04, 21.14], [-5.95, 2.93, 21.0], [-6.01, 1.44, 23.12], [-7.96, 0.42, 24.11], [-0.03, 2.6, 22.44], [-7.52, 0.99, 43.57], [-0.42, 2.43, 42.56], [-6.56, 2.35, 41.69], [-1.19, 1.32, 41.06], [-0.38, 5.39, 40.18], [-7.67, 3.67, 39.28], [-7.67, 0.78, 38.75], [-0.38, 2.49, 37.85], [-6.63, 2.26, 36.94], [-1.22, 1.3, 36.42], [-0.39, 5.39, 35.51], [-7.67, 3.68, 34.6], [-7.67, 0.78, 34.08], [-0.38, 2.49, 33.17], [-6.63, 2.26, 32.26], [-1.22, 1.3, 31.74], [-0.39, 5.39, 30.83], [-7.68, 3.69, 29.92], [-7.71, 0.78, 29.4], [-0.38, 2.53, 28.44], [-6.58, 2.29, 27.72], [-1.17, 1.41, 26.96], [-0.34, 5.37, 25.84], [-7.44, 3.64, 25.15], [-2.11, 2.92, 43.57], [-3.12, 4.36, 42.56], [-1.15, 4.29, 41.69], [-3.9, 3.25, 41.06], [-3.09, 1.52, 40.18], [-2.26, 5.61, 39.28], [-2.26, 2.71, 38.75], [-3.09, 4.42, 37.85], [-1.22, 4.2, 36.94], [-3.93, 3.23, 36.42], [-3.09, 1.52, 35.51], [-2.26, 5.61, 34.6], [-2.26, 2.71, 34.08], [-3.09, 4.42, 33.17], [-1.22, 4.2, 32.26], [-3.93, 3.23, 31.74], [-3.09, 1.52, 30.83], [-2.26, 5.61, 29.94], [-2.26, 2.72, 29.36], [-3.03, 4.45, 28.48], [-1.16, 4.29, 27.49], [-3.84, 3.36, 26.98], [-3.15, 1.47, 26.31], [-2.33, 0.05, 25.16], [-4.81, 4.85, 43.57], [-5.83, 0.5, 42.56], [-3.85, 0.42, 41.69], [-6.6, 5.19, 41.06], [-5.79, 3.46, 40.18], [-4.97, 1.74, 39.28], [-4.97, 4.65, 38.75], [-5.8, 0.55, 37.85], [-3.92, 0.33, 36.94], [-6.63, 5.16, 36.42], [-5.8, 3.45, 35.51], [-4.96, 1.74, 34.6], [-4.96, 4.64, 34.08], [-5.8, 0.55, 33.17], [-3.92, 0.33, 32.26], [-6.63, 5.16, 31.74], [-5.8, 3.45, 30.83], [-4.98, 1.71, 29.97], [-4.96, 4.59, 29.38], [-5.85, 0.51, 28.56], [-3.92, 0.37, 27.74], [-6.54, 5.27, 26.96], [-5.82, 3.42, 26.27], [-4.9, 1.85, 25.31]], "largest_force_eV_per_A": 0.175}, "run_times": ["structure search with the learned potential PET-MAD and D3 (126 atoms): 336 s on 16 vCPUs (AMD EPYC).", "r²SCAN+rVV10 potentials and edges of a bulk crystal in our DFT code, 2 runs (6 atoms): 4 to 6 s each on 16 vCPUs (AMD EPYC, Intel Xeon).", "HSE06 band edges of a bulk crystal in our DFT code, 2 runs (6 atoms): 5 to 8 s each on 16 vCPUs (AMD EPYC).", "r²SCAN+rVV10 relaxation of a slab in our DFT code, 3 runs (54 to 126 atoms): 124 to 739 s each on 16 vCPUs (Intel Xeon).", "r²SCAN+rVV10 single point of a slab in our DFT code, 3 runs (54 to 126 atoms): 68 to 141 s each on 16 vCPUs (Intel Xeon)."]}